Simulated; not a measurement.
{"formula": "Nb5Al4", "space_group": "P6_3/mcm", "property": "orbital make-up of the electronic states", "method": {"name": "r²SCAN, with Löwdin's projections of the states", "program": "our DFT code", "known_error": "In our tests on 61 crystals, our DFT code and VASP agreed within 0.05 eV on a centre and 1 point on a share nine times in ten, but another choice of orbitals often changes a share by 10 to 60% of itself, and typically moves a centre by 0.1 eV, or by 0.3 for an early metal's d and 0.7 for a metal's p."}, "notes": ["Our DFT code projects the states on free atoms' orbitals, made orthogonal by Löwdin's method, and our own script averages over energy, so counts and shares are approximate.", "A shell's centre is the mean energy of the middle 80% of its filled states, over all its element's atoms, and its marks are the means around their 10% and 90% points. Its count includes its share of the bonds, so a formally empty shell has one too.", "Energies are from the Fermi level, and states are counted down to −17 eV. A shell may have gaps between its marks, so its centre is a mean and needn't be a level. Weight in a distant band can pull a mark far out, and the centre too.", "Densities of states are of both spins, and are converged to about 5%, except beside narrow peaks and in dips. Those at the Fermi level are averaged over about 0.1 eV, so beside a steep edge they take in its tail.", "The rest of the states lies in shells that aren't named, such as most elements' outer s, or in no orbital, as between the atoms. Most metals' empty p shells aren't projected on, so their neighbours' counts and shares take in part of that weight."], "values": {"filled_shells": {"Nb 4d": {"electrons_per_atom": 4.4, "centre_eV": -2.02, "lower_mark_eV": -4.7, "upper_mark_eV": -0.5}, "Al 3p": {"electrons_per_atom": 2.1, "centre_eV": -2.72, "lower_mark_eV": -5.9, "upper_mark_eV": -0.7}}, "states_at_the_fermi_level_per_eV_per_atom": 0.52, "mean_states_per_eV_per_atom_in_ranges_from_the_fermi_level": {"−1.5 to 0 eV": 0.78, "−0.3 to 0 eV": 0.51, "0 to 0.3 eV": 0.57, "0 to 1.5 eV": 0.64}, "shares_at_the_fermi_level_percent": {"Nb 4d": 77, "Al 3p": 17, "the rest": 7}, "states_at_the_fermi_level_per_eV_per_atom_of_its_element": {"Nb 4d": 0.72, "Al 3p": 0.2}}, "structure": {"cell": {"a": 8.022, "c": 5.469}, "sites": [["Nb", "4d", "1/3", "2/3", 0], ["Nb", "6g", 0.2802, 0, 0.25], ["Al", "2b", 0, 0, 0], ["Al", "6g", 0.6162, 0, 0.25]], "relaxed_in": "r²SCAN", "starting_structure": "a guess, made by putting other elements into another crystal's structure, and relaxing or resizing it with learned potentials"}, "ground_state": {"method": "r²SCAN", "program": "our DFT code", "energy_above_hull_meV_per_atom": 63, "magnetic_order": "none"}, "notes_on_the_results": {"notes": ["Within 1.5 eV of the Fermi level the density of states, per eV and atom and averaged over about 0.1 eV, is highest (1.13) at the lower end of that range. Within 1.5 eV of the Fermi level it is lowest (0.41) at +0.60 eV."]}, "run_times": {"this_property": ["Our DFT code, r²SCAN single point with density of states (18 atoms, 175 k-points, 1,200-point k-mesh for the density of states): 17 s on 16 vCPUs (AMD EPYC)."]}}